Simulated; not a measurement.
{"series": "Reactions of IrCl(CO)3 in the gas: insertion at Ir–Cl", "what_changes": "the other molecule", "about": "These values are gathered from the members' own records, and the series may have further members that aren't given here. A pair of members is compared in the methods that have both. The methods disagree on it if two put it in opposite orders, each by more than any stated margin, and it's otherwise too close to tell if one is within that margin. Signs are counted likewise. A percentage is null where the mean size is within the margin. Agreement between methods doesn't show that they're right.", "quantities": [{"quantity": "the reaction's enthalpy at 298 K, in kJ/mol", "methods_and_checks": ["Single points in def2-TZVPD in PySCF, on ωB97X-D3(BJ) structures (or in a few cases ωB97X-V's) that the learned potential OrbMol-v2 proposed, with harmonic thermal terms. Each is one reaction of free molecules in the gas, which was listed by rule, and the pair may react faster in another way. Against measurements on small molecules, ωB97M-V missed three of our five marks. Its reaction enthalpies are off by 7 kJ/mol on average (8%) in 27 cases with no transition metal, which passed, and by 20 (24%) in 14 with one, which missed. Its 16 rates of abstraction are off threefold on average, which passed. Its 12 other rates are off twentyfold, and their changes between like cases by 106%, which missed. The worst are its only two of transition metals: Ti(NMe2)4 with NH3 is ten million times too slow, for no known reason, and Fe(CO)4 with H2, which changes spin, 20,000 times too fast. Its 20 activation energies are off by 7 kJ/mol (42%), which missed. In that order CCSD(T), which lacks that Ti case, is off by 6%, 16%, elevenfold, eightfold and 21%. Four more cases have no calculated rate. Nearly all the rates are of silanes and germanes, and none is of Mo, W, Ru, Rh or Ir, nor of an exchange between centres, a silylation, an addition to an oxo or a transfer of O."], "members": [{"member": "IrCl(CO)3 + SiCl2 → Ir(SiCl3)(CO)3", "note": "Its own record has doubts.", "ωB97M-V": -210.8, "PW6B95-D3(BJ)": -211.2, "PBE0-D3(BJ)": -226.2, "r²SCAN-D4": -224.3}, {"member": "IrCl(CO)3 + SiF2 → Ir(SiClF2)(CO)3", "note": "Its own record has doubts.", "ωB97M-V": -207.3, "PW6B95-D3(BJ)": -211.7, "PBE0-D3(BJ)": -226.2, "r²SCAN-D4": -232.0}, {"member": "IrCl(CO)3 + SiH2 → Ir(SiH2Cl)(CO)3", "note": "Its own record has doubts.", "ωB97M-V": -282.6, "PW6B95-D3(BJ)": -291.1, "PBE0-D3(BJ)": -304.3, "r²SCAN-D4": -307.8}], "agreement": {"margin": 4.0, "all methods": {"on_each_member's_sign": {"agree": 3, "disagree": 0}, "on_each_pair's_order": {"agree": 2, "disagree": 0, "too_close_to_tell": 1}}, "PW6B95-D3(BJ) against ωB97M-V": {"on_each_member's_sign": {"agree": 3, "disagree": 0}, "on_each_pair's_order": {"agree": 2, "disagree": 0, "too_close_to_tell": 1}, "mean_difference": -4.43, "mean_absolute_difference_as_percent_of_the_mean_size": 1.9, "mean_absolute_difference_in_changes_between_members_as_percent_of_their_mean_size": 10.8}, "PBE0-D3(BJ) against ωB97M-V": {"on_each_member's_sign": {"agree": 3, "disagree": 0}, "on_each_pair's_order": {"agree": 2, "disagree": 0, "too_close_to_tell": 1}, "mean_difference": -18.7, "mean_absolute_difference_as_percent_of_the_mean_size": 8.0, "mean_absolute_difference_in_changes_between_members_as_percent_of_their_mean_size": 8.4}, "r²SCAN-D4 against ωB97M-V": {"on_each_member's_sign": {"agree": 3, "disagree": 0}, "on_each_pair's_order": {"agree": 2, "disagree": 0, "too_close_to_tell": 1}, "mean_difference": -21.1, "mean_absolute_difference_as_percent_of_the_mean_size": 9.0, "mean_absolute_difference_in_changes_between_members_as_percent_of_their_mean_size": 15.5}}}]}